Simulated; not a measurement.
{"series": "The cleavage of wurtzite GaN on (1 0 -1 0), with guests on Ga sites, 1 in 4 cells", "what_changes": "the guest", "about": "These values are gathered from the members' own records, and the series may have further members that aren't given here. A pair of members is compared in the methods that have both. The methods disagree on it if two put it in opposite orders, each by more than any stated margin, and it's otherwise too close to tell if one is within that margin. Signs are counted likewise. A percentage is null where the mean size is within the margin. Agreement between methods doesn't show that they're right.", "quantities": [{"quantity": "the change in the relaxed work of separation, in eV for each guest", "methods_and_checks": ["The work of separation is the energy to part the crystal at a cut, per unit area, and so is the sum of the two new faces' energies. The rigid one moves the two sides apart with no atom relaxed, and the traction is its slope with the opening. The relaxed work's change for each guest is the guest's energy on the new face less that in the crystal, which is the segregation energy in Rice and Wang's theory of embrittlement. A negative one weakens the crystal. The number of guests is fixed, as in a fast fracture, and every cell is neutral. r²SCAN relaxed a member in VASP 6.6.1 (a patched build), and any other functional is a single point on its structures, strained to its own lattice but for HSE06 and r²SCAN+rVV10. Values of this sort haven't been checked against measurements."], "members": [{"member": "Be", "r2SCAN": -1.57, "PBEsol": -1.14, "r2SCAN+rVV10": -1.58, "HSE06": -2.08}, {"member": "B", "r2SCAN": -1.81, "PBEsol": -1.59, "r2SCAN+rVV10": -1.78, "HSE06": -1.81}, {"member": "C", "r2SCAN": -4.14, "PBEsol": -3.5, "r2SCAN+rVV10": -4.08, "HSE06": -4.29}, {"member": "Mg", "r2SCAN": -1.1, "PBEsol": -0.76, "r2SCAN+rVV10": -1.15, "HSE06": -1.6}, {"member": "Al", "r2SCAN": -0.09, "PBEsol": -0.08, "r2SCAN+rVV10": -0.1, "HSE06": -0.09}, {"member": "Si", "r2SCAN": -1.68, "PBEsol": -1.26, "r2SCAN+rVV10": -1.68, "HSE06": -1.83}, {"member": "Ca", "note": "From either of two starts, a single point for PBEsol's value kept under half the moments of the state that it repeats, so it may be another magnetic state's. HSE06 ended with another total moment than r²SCAN's, so its value may be another state's.", "r2SCAN": -2.81, "PBEsol": -2.31, "r2SCAN+rVV10": -2.85, "HSE06": -3.21}, {"member": "Sc", "r2SCAN": -0.51, "PBEsol": -0.46, "r2SCAN+rVV10": -0.53, "HSE06": -0.43}, {"member": "Mn", "r2SCAN": -0.99, "PBEsol": -0.95, "r2SCAN+rVV10": -1.0, "HSE06": -1.02}, {"member": "Fe", "note": "A trial of moments didn't converge, so a lower magnetic state may have been missed.", "r2SCAN": -0.25, "PBEsol": -0.28, "r2SCAN+rVV10": -0.25, "HSE06": -0.24}, {"member": "Zn", "r2SCAN": -1.13, "PBEsol": -0.79, "r2SCAN+rVV10": -1.14, "HSE06": -1.67}, {"member": "Ge", "r2SCAN": -1.59, "PBEsol": -1.15, "r2SCAN+rVV10": -1.57, "HSE06": -1.66}, {"member": "Y", "r2SCAN": -1.45, "PBEsol": -1.3, "r2SCAN+rVV10": -1.48, "HSE06": -1.35}, {"member": "Cd", "note": "From either of two starts, a single point for PBEsol's value kept under half the moments of the state that it repeats, so it may be another magnetic state's.", "r2SCAN": -1.54, "PBEsol": -1.1, "r2SCAN+rVV10": -1.53, "HSE06": -2.03}, {"member": "In", "r2SCAN": -0.23, "PBEsol": -0.2, "r2SCAN+rVV10": -0.23, "HSE06": -0.18}, {"member": "Sn", "note": "HSE06 gave no result with the guests. One of its runs didn't converge, or ran out of time, from either of two starts.", "r2SCAN": -2.13, "PBEsol": -1.69, "r2SCAN+rVV10": -2.11}], "agreement": {"margin": 0.03, "all methods": {"on_each_member's_sign": {"agree": 16, "disagree": 0}, "on_each_pair's_order": {"agree": 101, "disagree": 13, "too_close_to_tell": 6}}, "PBEsol against r2SCAN": {"on_each_member's_sign": {"agree": 16, "disagree": 0}, "on_each_pair's_order": {"agree": 110, "disagree": 6, "too_close_to_tell": 4}, "mean_difference": 0.279, "mean_absolute_difference_as_percent_of_the_mean_size": 19.6, "mean_absolute_difference_in_changes_between_members_as_percent_of_their_mean_size": 21.6}, "r2SCAN+rVV10 against r2SCAN": {"on_each_member's_sign": {"agree": 16, "disagree": 0}, "on_each_pair's_order": {"agree": 116, "disagree": 0, "too_close_to_tell": 4}, "mean_difference": -0.0025, "mean_absolute_difference_as_percent_of_the_mean_size": 1.4, "mean_absolute_difference_in_changes_between_members_as_percent_of_their_mean_size": 2.7}, "HSE06 against r2SCAN": {"on_each_member's_sign": {"agree": 15, "disagree": 0}, "on_each_pair's_order": {"agree": 92, "disagree": 7, "too_close_to_tell": 6}, "mean_difference": -0.173, "mean_absolute_difference_as_percent_of_the_mean_size": 14.7, "mean_absolute_difference_in_changes_between_members_as_percent_of_their_mean_size": 24.2}}}, {"quantity": "the change in the peak of the rigid traction, in per cent", "methods_and_checks": ["The work of separation is the energy to part the crystal at a cut, per unit area, and so is the sum of the two new faces' energies. The rigid one moves the two sides apart with no atom relaxed, and the traction is its slope with the opening. The relaxed work's change for each guest is the guest's energy on the new face less that in the crystal, which is the segregation energy in Rice and Wang's theory of embrittlement. A negative one weakens the crystal. The number of guests is fixed, as in a fast fracture, and every cell is neutral. r²SCAN relaxed a member in VASP 6.6.1 (a patched build), and any other functional is a single point on its structures, strained to its own lattice but for HSE06 and r²SCAN+rVV10. Values of this sort haven't been checked against measurements."], "members": [{"member": "Be", "r2SCAN": -4.3, "PBEsol": -4.3, "r2SCAN+rVV10": -4.4}, {"member": "B", "r2SCAN": 2.2, "PBEsol": 3.0, "r2SCAN+rVV10": 2.3}, {"member": "C", "r2SCAN": -4.9, "PBEsol": -3.3, "r2SCAN+rVV10": -4.3}, {"member": "Mg", "r2SCAN": -6.0, "PBEsol": -5.9, "r2SCAN+rVV10": -5.5}, {"member": "Al", "r2SCAN": 1.3, "PBEsol": 1.1, "r2SCAN+rVV10": 1.2}, {"member": "Si", "r2SCAN": 0.6, "PBEsol": 1.2, "r2SCAN+rVV10": 0.7}, {"member": "Ca", "note": "From either of two starts, a single point for PBEsol's value kept under half the moments of the state that it repeats, so it may be another magnetic state's. HSE06 ended with another total moment than r²SCAN's, so its value may be another state's.", "r2SCAN": -9.8, "PBEsol": -8.9, "r2SCAN+rVV10": -9.3}, {"member": "Sc", "r2SCAN": -4.3, "PBEsol": -3.9, "r2SCAN+rVV10": -4.0}, {"member": "Mn", "r2SCAN": -6.0, "PBEsol": -5.2, "r2SCAN+rVV10": -5.7}, {"member": "Fe", "note": "A trial of moments didn't converge, so a lower magnetic state may have been missed.", "r2SCAN": -2.7, "PBEsol": -2.6, "r2SCAN+rVV10": -2.4}, {"member": "Zn", "r2SCAN": -5.1, "PBEsol": -4.7, "r2SCAN+rVV10": -4.8}, {"member": "Ge", "r2SCAN": -4.3, "PBEsol": -3.6, "r2SCAN+rVV10": -4.2}, {"member": "Y", "r2SCAN": -6.7, "PBEsol": -5.7, "r2SCAN+rVV10": -6.5}, {"member": "Cd", "note": "From either of two starts, a single point for PBEsol's value kept under half the moments of the state that it repeats, so it may be another magnetic state's.", "r2SCAN": -7.0, "PBEsol": -5.9, "r2SCAN+rVV10": -6.1}, {"member": "In", "r2SCAN": -2.4, "PBEsol": -2.1, "r2SCAN+rVV10": -2.2}, {"member": "Sn", "note": "HSE06 gave no result with the guests. One of its runs didn't converge, or ran out of time, from either of two starts.", "r2SCAN": -7.4, "PBEsol": -6.1, "r2SCAN+rVV10": -7.1}], "agreement": {"margin": 1.0, "all methods": {"on_each_member's_sign": {"agree": 15, "disagree": 0, "too_close_to_tell": 1}, "on_each_pair's_order": {"agree": 91, "disagree": 0, "too_close_to_tell": 29}}, "PBEsol against r2SCAN": {"on_each_member's_sign": {"agree": 15, "disagree": 0, "too_close_to_tell": 1}, "on_each_pair's_order": {"agree": 91, "disagree": 0, "too_close_to_tell": 29}, "mean_difference": 0.619, "mean_absolute_difference_as_percent_of_the_mean_size": 13.7, "mean_absolute_difference_in_changes_between_members_as_percent_of_their_mean_size": 15.7}, "r2SCAN+rVV10 against r2SCAN": {"on_each_member's_sign": {"agree": 15, "disagree": 0, "too_close_to_tell": 1}, "on_each_pair's_order": {"agree": 97, "disagree": 0, "too_close_to_tell": 23}, "mean_difference": 0.281, "mean_absolute_difference_as_percent_of_the_mean_size": 6.5, "mean_absolute_difference_in_changes_between_members_as_percent_of_their_mean_size": 7.6}}}]}